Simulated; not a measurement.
{"property": "how strain changes a point defect's energies", "host": "rutile GeO2", "formula": "GeO2", "defect": "F on a site of O", "symbol": "F_O", "method": "Plane-wave PAW DFT, in a supercell of 144 sites with one k-point away from Γ, Gaussian smearing of 0.01 eV and no symmetry, at 0 K and without vibrations, dispersion or spin–orbit coupling. Each charge starts from its own lowest site, structure and spin, which a search of many sites, rebonded shapes and random moves had found in r²SCAN and HSE06, without strain and with an older build. HSE06 relaxed the atoms to 0.005 eV/Å without strain, and to 0.01 at each strain of the series. DD-r²SCAN and r²SCAN each moved the atoms again, without strain. Each method has its own lattice and elastic constants, and its cutoff's middle is 510 eV in HSE06, 570 eV in DD-r²SCAN and 570 eV in r²SCAN. DD-r²SCAN is a dielectric-dependent global hybrid on r²SCAN, whose 24.9% of exact exchange is the inverse of r²SCAN's optical permittivity. G₀W₀ gives only the slope of the host's gap, on r²SCAN's orbitals and lattice and among 4×4×4 k-points, and warned that its gap or screening isn't converged. Each relaxed cell was searched for lower electronic states. A strained one starts from the unstrained structure and magnetic order, so another form may come lower under strain. Dipoles come from the stress less the perfect supercell's, averaged over the defect's own symmetry. Charged formation energies have Kumagai and Oba's correction, with r²SCAN's static permittivity and its slope in the strain. Their dipoles take the band edge's own slope, in place of the program's estimated offset.", "known_error": "Against measurements, and as a share of their mean size, HSE06 missed the volumes of 12 dopants in Si, Ge, GaAs and diamond by 20% on average, the pressure shifts of 16 levels in Si, Ge, GaAs and InP by 19%, and the traceless dipoles of 6 defects in Si and diamond by 26%, with every clear sign right. Most of those levels' shifts are largely the band's own. No other host was checked, and so no oxide or nitride.", "definitions": "Strain and stress are positive in tension. The conventional cell's a lies along x and its b in the plane of x and y, and tensors are listed as xx, yy, zz, yz, xz and xy. The elastic dipole is minus the formation energy's slope in the strain, with the atoms' chemical potentials fixed. The relaxation volume is that energy's slope in the pressure, where 1 Å³ is 6.24 meV/GPa. It's the crystal's change of volume at a fixed number of sites. An atom's listed neighbours are only its nearest, and may leave out bonds that are over about a tenth longer. A charged defect's values depend on where its electrons go, and have the Fermi level tied to the valence band's top unless they name the conduction band. Where a strain splits either edge, dipoles and slopes take its mean, while the series takes the highest valence state and the lowest conduction one. Under biaxial strain the crystal is a film on the named plane with a free face, and under uniaxial stress a bar along the named direction with free sides, both by linear elasticity. The values hold only for the printed form and its copies under the host's symmetry. Any form on an unlike site or along an unlike bond wasn't strained, though it can lie close in energy and have slopes of the other sign.", "notes": [], "host_crystal": {"space_group": "P4_2/mnm", "a_b_c_Å": {"HSE06": [4.408, 4.408, 2.861], "DD-r²SCAN": [4.369, 4.369, 2.844], "r²SCAN": [4.412, 4.412, 2.87]}, "volume_per_atom_Å3": {"HSE06": 9.27, "DD-r²SCAN": 9.05, "r²SCAN": 9.31}, "bulk_modulus_GPa": {"HSE06": 244, "DD-r²SCAN": 274, "r²SCAN": 241}, "elastic_constants_in_HSE06_GPa": {"C11": 330, "C12": 179, "C13": 183, "C33": 603, "C44": 158, "C66": 261}, "band_gap_eV": {"HSE06": 3.85, "DD-r²SCAN": 5.43, "r²SCAN": 2.5}, "gap_under_pressure_meV_per_GPa": {"HSE06": 52.8, "DD-r²SCAN": 52.1, "r²SCAN": 51.4, "G₀W₀": 64.3}, "dipole_to_add_per_unit_charge_for_the_conduction_band_in_HSE06_eV": [11.6, 11.6, 20.1, 0.0, 0.0, 0.0]}, "states": [{"charge": 1, "net_spin_μB": 0, "structure_in_HSE06": {"point_group_within_0.1_Å": "mm2", "in_words": "One F has 3 Ge at 2.01 to 2.08 Å and 1 O at 2.39 Å, and lies on a site of O, which in the perfect crystal has 3 neighbours at a mean 1.88 Å.", "nearest_atoms_Å": ["F 0.00 0.00 0.00", "Ge 0.94 0.94 1.51", "Ge 0.94 0.94 -1.51", "Ge -1.47 -1.47 0.00", "O 1.69 1.69 0.00"]}, "Bader_charges_and_volumes_in_HSE06": "F -0.79 e and 10.1 Å³; the perfect host's Ge +2.64 e and 5.9 Å³; the perfect host's O -1.32 e and 11.0 Å³", "elastic_dipole_eV": {"HSE06": [2.8, 2.8, 3.0, 0.0, 0.0, 7.1], "DD-r²SCAN": [2.6, 2.6, 3.1, 0.0, 0.0, 7.1], "r²SCAN": [2.6, 2.6, 2.8, 0.0, 0.0, 6.8]}, "relaxation_volume_Å3": {"HSE06": 1.9, "DD-r²SCAN": 1.6, "r²SCAN": 1.7}, "relaxation_volume_with_the_Fermi_level_at_the_conduction_band_Å3": {"HSE06": 10.3, "DD-r²SCAN": 9.9, "r²SCAN": 10.0}, "slopes_of_the_formation_energy": {"meV_per_%_of_biaxial_strain": {"(0 0 1)": {"HSE06": -39, "DD-r²SCAN": -33, "r²SCAN": -34}}, "meV_per_%_of_strain_under_uniaxial_stress": {"[1 0 0]": {"HSE06": -11, "DD-r²SCAN": -9, "r²SCAN": -9}}}}], "agreement_of_the_methods": "Each of the defect's volumes and slopes has 3 methods. Of the 4 that aren't close to zero, they agree on every sign, and their range is a median 16% of the largest size.", "series_in_HSE06": {"hydrostatic_pressure": {"volume_change_%": [-1.5, 0.0, 1.5], "pressure_GPa": [3.84, 0.0, -3.49], "band_gap_eV": [4.052, 3.854, 3.665], "charge_+1": {"change_in_formation_energy_meV": [42, 0, -45], "the_same_at_the_conduction_band_meV": [240, 0, -233], "mean_distance_from_F_to_its_3_nearest_Ge_Å": [2.022, 2.034, 2.046]}}, "biaxial_strain_on_(0 0 1)": {"strain_%": [-2.0, -1.0, 0.0, 1.0, 2.0], "stress_GPa": [-8.97, -4.23, 0.0, 3.73, 6.98], "volume_change_per_unit_strain": 1.39, "band_gap_eV": [4.126, 3.977, 3.854, 3.756, 3.685], "rise_of_the_valence_top_beyond_its_mean_slope_meV": [-15, -4, 0, -4, -15], "charge_+1": {"change_in_formation_energy_meV": [49, 32, 0, -46, -106], "the_same_at_the_conduction_band_meV": [322, 155, 0, -143, -274], "mean_distance_from_F_to_its_3_nearest_Ge_Å": [2.015, 2.024, 2.034, 2.044, 2.056]}}, "uniaxial_stress_along_[1 0 0]": {"strain_%": [-1.0, 0.0, 1.0], "stress_GPa": [-2.19, 0.0, 2.19], "volume_change_per_unit_strain": 0.38, "band_gap_eV": [3.891, 3.854, 3.829], "rise_of_the_valence_top_beyond_its_mean_slope_meV": [-7, 0, -6], "charge_+1": {"change_in_formation_energy_meV": [3, 0, -18], "the_same_at_the_conduction_band_meV": [40, 0, -42], "mean_distance_from_F_to_its_3_nearest_Ge_Å": [2.031, 2.034, 2.037]}}}, "run_times": ["HSE06 relaxation and search for lower states of the perfect supercell, in the DFT code (144 atoms): 21 s on one H200.", "HSE06 relaxation and search for lower states, in the DFT code (144 atoms): 30 s on one H200.", "HSE06 relaxations and searches for lower states under strain of the perfect supercell, in the DFT code, 2 runs (144 atoms): 35 to 42 s each on one H200.", "HSE06 relaxations and searches for lower states under strain of the perfect supercell, in the DFT code (144 atoms): 75 s on one H100.", "HSE06 relaxations and searches for lower states under strain, in the DFT code (144 atoms): 178 s on one H200.", "DD-r²SCAN relaxation and search for lower states of the perfect supercell, in the DFT code (144 atoms): 28 s on one H200.", "DD-r²SCAN relaxation and search for lower states, in the DFT code (144 atoms): 38 s on one H200.", "r²SCAN relaxation and search for lower states of the perfect supercell, in the DFT code (144 atoms): 155 s on 8 vCPUs (Intel Xeon).", "r²SCAN relaxation and search for lower states, in the DFT code (144 atoms): 162 s on 8 vCPUs (AMD EPYC)."]}